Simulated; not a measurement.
{"property": "how strain changes a point defect's energies", "host": "wurtzite GaN", "formula": "GaN", "defect": "Li on a site of Ga paired with P on a site of N", "symbol": "Li_Ga–P_N", "method": "Plane-wave PAW DFT, in a supercell of 300 sites with one k-point at Γ, Gaussian smearing of 0.01 eV and no symmetry, at 0 K and without vibrations, dispersion or spin–orbit coupling. Each charge starts from its own lowest site, structure and spin, which a search of many sites, rebonded shapes and random moves had found in r²SCAN and HSE06, without strain and with an older build. HSE06 relaxed the atoms to 0.005 eV/Å without strain, and to 0.01 at each strain of the series. DD-r²SCAN and r²SCAN each moved the atoms again, without strain. Each method has its own lattice and elastic constants, and its cutoff's middle is 510 eV in HSE06, 570 eV in DD-r²SCAN and 570 eV in r²SCAN. DD-r²SCAN is a dielectric-dependent global hybrid on r²SCAN, whose 18.4% of exact exchange is the inverse of r²SCAN's optical permittivity. G₀W₀ gives only the slope of the host's gap, on r²SCAN's orbitals and lattice and among 6×6×2 k-points, and warned that its gap or screening isn't converged. Each relaxed cell was searched for lower electronic states, with an open shell's net spin held. A strained one starts from the unstrained structure and magnetic order, so another form may come lower under strain. Dipoles come from the stress less the perfect supercell's, averaged over the defect's own symmetry. Charged formation energies have Kumagai and Oba's correction, with r²SCAN's static permittivity and its slope in the strain. Their dipoles take the band edge's own slope, in place of the program's estimated offset.", "known_error": "Against measurements, and as a share of their mean size, HSE06 missed the volumes of 12 dopants in Si, Ge, GaAs and diamond by 20% on average, the pressure shifts of 16 levels in Si, Ge, GaAs and InP by 19%, and the traceless dipoles of 6 defects in Si and diamond by 26%, with every clear sign right. Most of those levels' shifts are largely the band's own. No other host was checked, and so no oxide or nitride.", "definitions": "Strain and stress are positive in tension. The conventional cell's a lies along x and its b in the plane of x and y, and tensors are listed as xx, yy, zz, yz, xz and xy. The elastic dipole is minus the formation energy's slope in the strain, with the atoms' chemical potentials fixed. The relaxation volume is that energy's slope in the pressure, where 1 Å³ is 6.24 meV/GPa. It's the crystal's change of volume at a fixed number of sites. An atom's listed neighbours are only its nearest, and may leave out bonds that are over about a tenth longer. A charged defect's values depend on where its electrons go, and have the Fermi level tied to the valence band's top unless they name the conduction band. Where a strain splits either edge, dipoles and slopes take its mean, while the series takes the highest valence state and the lowest conduction one. Under biaxial strain the crystal is a film on the named plane with a free face, and under uniaxial stress a bar along the named direction with free sides, both by linear elasticity. The values hold only for the printed form and its copies under the host's symmetry. Any form on an unlike site or along an unlike bond (basal instead of along c, or the reverse) wasn't strained, though it can lie close in energy and have slopes of the other sign.", "notes": ["By the search it can also take the charge +2 and +4, at which it wasn't strained."], "host_crystal": {"space_group": "P6_3mc", "a_b_c_Å": {"HSE06": [3.185, 3.185, 5.178], "DD-r²SCAN": [3.171, 3.171, 5.157], "r²SCAN": [3.184, 3.184, 5.184]}, "volume_per_atom_Å3": {"HSE06": 11.37, "DD-r²SCAN": 11.23, "r²SCAN": 11.38}, "bulk_modulus_GPa": {"HSE06": 199, "DD-r²SCAN": 209, "r²SCAN": 196}, "elastic_constants_in_HSE06_GPa": {"C11": 368, "C12": 134, "C13": 96, "C33": 402, "C44": 101, "C66": 117}, "band_gap_eV": {"HSE06": 3.22, "DD-r²SCAN": 3.81, "r²SCAN": 2.37}, "gap_under_pressure_meV_per_GPa": {"HSE06": 38.6, "DD-r²SCAN": 37.6, "r²SCAN": 35.7, "G₀W₀": 46.2}, "dipole_to_add_per_unit_charge_for_the_conduction_band_in_HSE06_eV": [5.9, 5.9, 11.2, 0.0, 0.0, 0.0]}, "states": [{"charge": -1, "net_spin_μB": 1, "structure_in_HSE06": {"point_group_within_0.04_Å": "3m", "in_words": "One Li has 3 N at 1.96 Å, 1 P at 2.37 Å and 3 Ga at 2.69 Å, and lies 0.66 Å from a site of Ga, which in the perfect crystal has 4 neighbours at a mean 1.95 Å. One P has 3 Ga at 2.23 Å and 1 Li at 2.37 Å, and lies 0.24 Å from a site of N, which in the perfect crystal has 4 neighbours at a mean 1.95 Å. The largest moments, in μB, are 0.48 on P.", "nearest_atoms_Å": ["Li 0.00 0.00 -1.18", "P 0.00 0.00 1.19", "N 1.69 -0.98 -1.21", "N 0.00 1.96 -1.21", "N -1.69 -0.98 -1.21", "Ga 1.77 -1.02 2.08", "Ga 0.00 2.05 2.08", "Ga -1.77 -1.02 2.08", "Ga 1.62 -0.94 -3.11", "Ga 0.00 1.87 -3.11", "Ga -1.62 -0.94 -3.11"]}, "Bader_charges_and_volumes_in_HSE06": "Li +0.86 e and 2.7 Å³; P -0.85 e and 21.7 Å³; the perfect host's Ga +1.69 e and 9.1 Å³; the perfect host's N -1.69 e and 13.7 Å³", "elastic_dipole_eV": {"HSE06": [17.2, 17.2, 9.6, 0.0, 0.0, 0.0], "DD-r²SCAN": [18.0, 18.0, 10.1, 0.0, 0.0, 0.0], "r²SCAN": [16.6, 16.6, 9.3, 0.0, 0.0, 0.0]}, "relaxation_volume_Å3": {"HSE06": 11.8, "DD-r²SCAN": 11.8, "r²SCAN": 11.6}, "relaxation_volume_with_the_Fermi_level_at_the_conduction_band_Å3": {"HSE06": 5.6, "DD-r²SCAN": 5.7, "r²SCAN": 5.9}, "slopes_of_the_formation_energy": {"meV_per_%_of_biaxial_strain": {"(0 0 1)": {"HSE06": -298, "DD-r²SCAN": -311, "r²SCAN": -288}}, "meV_per_%_of_strain_under_uniaxial_stress": {"[1 0 0]": {"HSE06": -101, "DD-r²SCAN": -105, "r²SCAN": -97}}}}, {"charge": -2, "net_spin_μB": 0, "structure_in_HSE06": {"point_group_within_0.1_Å": "3m", "in_words": "One Li has 3 N at 2.00 Å and 1 P at 2.23 Å, and lies 0.54 Å from a site of Ga, which in the perfect crystal has 4 neighbours at a mean 1.95 Å. One P has 3 Ga at 2.19 Å and 1 Li at 2.23 Å, and lies 0.27 Å from a site of N, which in the perfect crystal has 4 neighbours at a mean 1.95 Å.", "nearest_atoms_Å": ["Li 0.00 0.00 -1.11", "P 0.00 0.00 1.11", "N 1.72 -1.00 -1.31", "N 0.00 1.99 -1.31", "N -1.72 -1.00 -1.31", "Ga 1.72 -0.99 2.06", "Ga 0.00 1.98 2.06", "Ga -1.72 -0.99 2.06"]}, "Bader_charges_and_volumes_in_HSE06": "Li +0.86 e and 2.8 Å³; P -1.13 e and 22.0 Å³", "elastic_dipole_eV": {"HSE06": [16.2, 16.2, 19.3, 0.0, 0.0, 0.0], "DD-r²SCAN": [16.8, 16.8, 20.1, 0.0, 0.0, 0.0], "r²SCAN": [15.3, 15.3, 18.8, 0.0, 0.0, 0.0]}, "relaxation_volume_Å3": {"HSE06": 13.9, "DD-r²SCAN": 13.7, "r²SCAN": 13.5}, "relaxation_volume_with_the_Fermi_level_at_the_conduction_band_Å3": {"HSE06": 1.5, "DD-r²SCAN": 1.7, "r²SCAN": 2.0}, "slopes_of_the_formation_energy": {"meV_per_%_of_biaxial_strain": {"(0 0 1)": {"HSE06": -231, "DD-r²SCAN": -238, "r²SCAN": -218}}, "meV_per_%_of_strain_under_uniaxial_stress": {"[1 0 0]": {"HSE06": -79, "DD-r²SCAN": -80, "r²SCAN": -74}}}}], "levels": [{"transition": "(-1/-2)", "above_the_valence_band_eV": {"HSE06": 1.97, "DD-r²SCAN": 2.22, "r²SCAN": 1.52}, "growth_of_its_distance_from_the_valence_band_meV_per_GPa": {"HSE06": 13, "DD-r²SCAN": 12, "r²SCAN": 12}, "growth_of_its_distance_from_the_conduction_band_meV_per_GPa": {"HSE06": 26, "DD-r²SCAN": 25, "r²SCAN": 24}}], "agreement_of_the_methods": "Each of the defect's volumes and slopes has 3 methods. Of the 10 that aren't close to zero, they agree on every sign, and their range is a median 7% of the largest size. They agree on the order of the charges' volumes.", "series_in_HSE06": {"hydrostatic_pressure": {"volume_change_%": [-1.5, 0.0, 1.5], "pressure_GPa": [3.09, 0.0, -2.88], "band_gap_eV": [3.341, 3.225, 3.11], "charge_-1": {"change_in_formation_energy_meV": [218, 0, -222], "mean_distance_from_Li_to_its_3_nearest_N_Å": [1.938, 1.955, 1.972], "mean_distance_from_P_to_its_3_nearest_Ga_Å": [2.225, 2.233, 2.24]}, "charge_-2": {"change_in_formation_energy_meV": [256, 0, -260], "mean_distance_from_Li_to_its_3_nearest_N_Å": [1.983, 2.001, 2.02], "mean_distance_from_P_to_its_3_nearest_Ga_Å": [2.187, 2.195, 2.203]}, "(-1/-2)_above_the_valence_band_eV": [2.005, 1.966, 1.929]}, "biaxial_strain_on_(0 0 1)": {"strain_%": [-2.0, -1.0, 0.0, 1.0, 2.0], "stress_GPa": [-9.77, -4.71, 0.0, 4.37, 8.4], "volume_change_per_unit_strain": 1.52, "band_gap_eV": [3.321, 3.282, 3.225, 3.094, 2.944], "rise_of_the_valence_top_beyond_its_mean_slope_meV": [15, 4, 0, 62, 137], "charge_-1": {"change_in_formation_energy_meV": [563, 290, 0, -364, -746], "mean_distance_from_Li_to_its_3_nearest_N_Å": [1.899, 1.926, 1.955, 1.986, 2.018], "mean_distance_from_P_to_its_3_nearest_Ga_Å": [2.215, 2.223, 2.233, 2.243, 2.254]}, "charge_-2": {"change_in_formation_energy_meV": [399, 215, 0, -363, -765], "mean_distance_from_Li_to_its_3_nearest_N_Å": [1.941, 1.971, 2.001, 2.034, 2.068], "mean_distance_from_P_to_its_3_nearest_Ga_Å": [2.177, 2.186, 2.195, 2.204, 2.214]}, "(-1/-2)_above_the_valence_band_eV": [1.803, 1.892, 1.966, 1.967, 1.948]}, "uniaxial_stress_along_[1 0 0]": {"strain_%": [-1.0, 0.0, 1.0], "stress_GPa": [-3.15, 0.0, 3.02], "volume_change_per_unit_strain": 0.52, "band_gap_eV": [3.206, 3.225, 3.166], "rise_of_the_valence_top_beyond_its_mean_slope_meV": [39, 0, 36], "charge_-1": {"change_in_formation_energy_meV": [60, 0, -139], "mean_distance_from_Li_to_its_3_nearest_N_Å": [1.945, 1.955, 1.966], "mean_distance_from_P_to_its_3_nearest_Ga_Å": [2.23, 2.233, 2.236]}, "charge_-2": {"change_in_formation_energy_meV": [-3, 0, -154], "mean_distance_from_Li_to_its_3_nearest_N_Å": [1.991, 2.001, 2.012], "mean_distance_from_P_to_its_3_nearest_Ga_Å": [2.192, 2.195, 2.198]}, "(-1/-2)_above_the_valence_band_eV": [1.903, 1.966, 1.952]}}, "run_times": ["HSE06 relaxation and search for lower states of the perfect supercell, in the DFT code (300 atoms): 44 s on one H100.", "HSE06 relaxation and search for lower states, in the DFT code, 2 runs (300 atoms): 48 to 52 s each on one H100.", "HSE06 relaxations and searches for lower states under strain of the perfect supercell, in the DFT code, 3 runs (300 atoms): 83 to 145 s each on one H200.", "HSE06 relaxations and searches for lower states under strain, in the DFT code, 2 runs (300 atoms): 302 to 332 s each on one H100.", "DD-r²SCAN relaxation and search for lower states of the perfect supercell, in the DFT code (300 atoms): 58 s on one H200.", "DD-r²SCAN relaxation and search for lower states, in the DFT code, 2 runs (300 atoms): 64 to 68 s each on one H100.", "r²SCAN relaxation and search for lower states of the perfect supercell, in the DFT code (300 atoms): 103 s on 32 vCPUs (AMD EPYC).", "r²SCAN relaxation and search for lower states, in the DFT code, 2 runs (300 atoms): 168 to 279 s each on 32 vCPUs (AMD EPYC 9755, Intel Xeon)."]}